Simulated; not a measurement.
{"series": "The ideal strength of C40 crystals in tension along [0 0 0 1]", "what_changes": "the crystal", "about": "These values are gathered from the members' own records, and the series may have further members that aren't given here. A pair of members is compared in the methods that have both. The methods disagree on it if two put it in opposite orders, each by more than any stated margin, and it's otherwise too close to tell if one is within that margin. Signs are counted likewise. A percentage is null where the mean size is within the margin. Agreement between methods doesn't show that they're right.", "quantities": [{"quantity": "the peak stress, in GPa", "methods_and_checks": [{"for": ["C40 TiSi2", "C40 VSi2", "C40 NbSi2", "C40 MoSi2", "C40 TaSi2"], "about": "The ideal strength is the first peak of the true stress against the engineering strain, along a path that keeps the cell's periodicity and the symmetry that the load leaves. It is an upper bound for a crystal with no defects, and real ones usually fail far below it. Each functional followed its own path in VASP 6.6.1 (a patched build). On the cases calculated so far, the main method missed its check against published measurements, most of them taken from abstracts or at second hand: the limit in tension should be at least the strength of the best whiskers, nanowires and sheets, and was 2.4 times that at the median of 31 axes. But it was over 10% below in 5, mostly fcc metals along [1 1 0], whose measurements are themselves doubtful. Over all, the order was right in 84% of the pairs whose measurements differ by over 30%."}, {"for": ["C40 CrSi2"], "about": "The ideal strength is the first peak of the true stress against the engineering strain, along a path that keeps the cell's periodicity and the symmetry that the load leaves. It is an upper bound for a crystal with no defects, and real ones usually fail far below it. Each functional followed its own path in VASP 6.6.1 (a patched build), but any value of HSE06's is an estimate from a single point. On the cases calculated so far, the main method missed its check against published measurements, most of them taken from abstracts or at second hand: the limit in tension should be at least the strength of the best whiskers, nanowires and sheets, and was 2.4 times that at the median of 31 axes. But it was over 10% below in 5, mostly fcc metals along [1 1 0], whose measurements are themselves doubtful. Over all, the order was right in 84% of the pairs whose measurements differ by over 30%."}], "members": [{"member": "C40 TiSi2", "note": "In r²SCAN the path becomes unstable at about 11.5% strain and 30.4 GPa, which is 85% of its highest stress, by a soft phonon at Γ. Beyond that the crystal would leave this path. It may fail there, or turn into a less symmetric form that carries more, which wasn't followed.", "r2SCAN": 35.5, "PBEsol": 36.2, "RPBE": 31.9}, {"member": "C40 VSi2", "note": "At the highest stress, r²SCAN has a state with moments of up to 0.81 μB that is 15.5 meV an atom lower. On the same structure its stress is about 35.6 GPa, against 37.8 without spin.", "r2SCAN": 37.8, "PBEsol": 37.8, "RPBE": 33.5}, {"member": "C40 CrSi2", "note": "In r²SCAN the path becomes unstable at about 15.7% strain and 32.3 GPa, which is 90% of its highest stress, by a soft phonon at Γ. Beyond that the crystal would leave this path. It may fail there, or turn into a less symmetric form that carries more, which wasn't followed.", "r2SCAN": 36.0, "PBEsol": 37.2, "RPBE": 32.5, "HSE06": 38.5}, {"member": "C40 NbSi2", "note": "In r²SCAN the path becomes unstable at about 15.1% strain and 34.8 GPa, which is 94% of its highest stress, by a soft phonon at Γ. Beyond that the crystal would leave this path. It may fail there, or turn into a less symmetric form that carries more, which wasn't followed.", "r2SCAN": 36.8, "PBEsol": 36.9, "RPBE": 33.3}, {"member": "C40 MoSi2", "note": "In r²SCAN the path becomes unstable at about 14.9% strain and 31.0 GPa, which is 85% of its highest stress, by a soft phonon at Γ. Beyond that the crystal would leave this path. It may fail there, or turn into a less symmetric form that carries more, which wasn't followed. This crystal was treated as a metal, though r²SCAN gives it a gap of about 0.2 eV, so no hybrid was run.", "r2SCAN": 36.5, "PBEsol": 37.9, "RPBE": 33.4}, {"member": "C40 TaSi2", "note": "In r²SCAN the path becomes unstable at about 15.8% strain and 36.5 GPa, which is 96% of its highest stress, by a soft phonon at Γ. Beyond that the crystal would leave this path. It may fail there, or turn into a less symmetric form that carries more, which wasn't followed.", "r2SCAN": 38.1, "PBEsol": 37.8, "RPBE": 33.8}], "agreement": {"margin": 0.2, "all methods": {"on_each_member's_sign": {"agree": 6, "disagree": 0}, "on_each_pair's_order": {"agree": 9, "disagree": 2, "too_close_to_tell": 4}}, "PBEsol against r2SCAN": {"on_each_member's_sign": {"agree": 6, "disagree": 0}, "on_each_pair's_order": {"agree": 10, "disagree": 2, "too_close_to_tell": 3}, "mean_difference": 0.517, "mean_absolute_difference_as_percent_of_the_mean_size": 1.7, "mean_absolute_difference_in_changes_between_members_as_percent_of_their_mean_size": 67.9}, "RPBE against r2SCAN": {"on_each_member's_sign": {"agree": 6, "disagree": 0}, "on_each_pair's_order": {"agree": 12, "disagree": 0, "too_close_to_tell": 3}, "mean_difference": -3.72, "mean_absolute_difference_as_percent_of_the_mean_size": 10.1, "mean_absolute_difference_in_changes_between_members_as_percent_of_their_mean_size": 45.5}}}, {"quantity": "the strain at the peak, in per cent", "methods_and_checks": [{"for": ["C40 TiSi2", "C40 VSi2", "C40 NbSi2", "C40 MoSi2", "C40 TaSi2"], "about": "The ideal strength is the first peak of the true stress against the engineering strain, along a path that keeps the cell's periodicity and the symmetry that the load leaves. It is an upper bound for a crystal with no defects, and real ones usually fail far below it. Each functional followed its own path in VASP 6.6.1 (a patched build). On the cases calculated so far, the main method missed its check against published measurements, most of them taken from abstracts or at second hand: the limit in tension should be at least the strength of the best whiskers, nanowires and sheets, and was 2.4 times that at the median of 31 axes. But it was over 10% below in 5, mostly fcc metals along [1 1 0], whose measurements are themselves doubtful. Over all, the order was right in 84% of the pairs whose measurements differ by over 30%."}, {"for": ["C40 CrSi2"], "about": "The ideal strength is the first peak of the true stress against the engineering strain, along a path that keeps the cell's periodicity and the symmetry that the load leaves. It is an upper bound for a crystal with no defects, and real ones usually fail far below it. Each functional followed its own path in VASP 6.6.1 (a patched build), but any value of HSE06's is an estimate from a single point. On the cases calculated so far, the main method missed its check against published measurements, most of them taken from abstracts or at second hand: the limit in tension should be at least the strength of the best whiskers, nanowires and sheets, and was 2.4 times that at the median of 31 axes. But it was over 10% below in 5, mostly fcc metals along [1 1 0], whose measurements are themselves doubtful. Over all, the order was right in 84% of the pairs whose measurements differ by over 30%."}], "members": [{"member": "C40 TiSi2", "note": "In r²SCAN the path becomes unstable at about 11.5% strain and 30.4 GPa, which is 85% of its highest stress, by a soft phonon at Γ. Beyond that the crystal would leave this path. It may fail there, or turn into a less symmetric form that carries more, which wasn't followed.", "r2SCAN": 20.0, "PBEsol": 20.0, "RPBE": 20.0}, {"member": "C40 VSi2", "note": "At the highest stress, r²SCAN has a state with moments of up to 0.81 μB that is 15.5 meV an atom lower. On the same structure its stress is about 35.6 GPa, against 37.8 without spin.", "r2SCAN": 20.0, "PBEsol": 20.0, "RPBE": 20.0}, {"member": "C40 CrSi2", "note": "In r²SCAN the path becomes unstable at about 15.7% strain and 32.3 GPa, which is 90% of its highest stress, by a soft phonon at Γ. Beyond that the crystal would leave this path. It may fail there, or turn into a less symmetric form that carries more, which wasn't followed.", "r2SCAN": 27.5, "PBEsol": 27.5, "RPBE": 27.5}, {"member": "C40 NbSi2", "note": "In r²SCAN the path becomes unstable at about 15.1% strain and 34.8 GPa, which is 94% of its highest stress, by a soft phonon at Γ. Beyond that the crystal would leave this path. It may fail there, or turn into a less symmetric form that carries more, which wasn't followed.", "r2SCAN": 20.0, "PBEsol": 20.0, "RPBE": 20.0}, {"member": "C40 MoSi2", "note": "In r²SCAN the path becomes unstable at about 14.9% strain and 31.0 GPa, which is 85% of its highest stress, by a soft phonon at Γ. Beyond that the crystal would leave this path. It may fail there, or turn into a less symmetric form that carries more, which wasn't followed. This crystal was treated as a metal, though r²SCAN gives it a gap of about 0.2 eV, so no hybrid was run.", "r2SCAN": 27.5, "PBEsol": 27.5, "RPBE": 27.5}, {"member": "C40 TaSi2", "note": "In r²SCAN the path becomes unstable at about 15.8% strain and 36.5 GPa, which is 96% of its highest stress, by a soft phonon at Γ. Beyond that the crystal would leave this path. It may fail there, or turn into a less symmetric form that carries more, which wasn't followed.", "r2SCAN": 20.0, "PBEsol": 20.0, "RPBE": 20.0}], "agreement": {"margin": 2.0, "all methods": {"on_each_member's_sign": {"agree": 6, "disagree": 0}, "on_each_pair's_order": {"agree": 8, "disagree": 0, "too_close_to_tell": 7}}, "PBEsol against r2SCAN": {"on_each_member's_sign": {"agree": 6, "disagree": 0}, "on_each_pair's_order": {"agree": 8, "disagree": 0, "too_close_to_tell": 7}, "mean_difference": 0.0, "mean_absolute_difference_as_percent_of_the_mean_size": 0.0, "mean_absolute_difference_in_changes_between_members_as_percent_of_their_mean_size": 0.0}, "RPBE against r2SCAN": {"on_each_member's_sign": {"agree": 6, "disagree": 0}, "on_each_pair's_order": {"agree": 8, "disagree": 0, "too_close_to_tell": 7}, "mean_difference": 0.0, "mean_absolute_difference_as_percent_of_the_mean_size": 0.0, "mean_absolute_difference_in_changes_between_members_as_percent_of_their_mean_size": 0.0}}}]}